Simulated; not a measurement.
{"series": "Adsorption of ammonia and the methylamines on diamond(100)-(2×1), with one H on each dimer atom", "what_changes": "the number of methyl groups", "about": "These values are gathered from the members' own records, and the series may have further members that aren't given here. A pair of members is compared in the methods that have both. The methods disagree on it if two put it in opposite orders, each by more than any stated margin, and it's otherwise too close to tell if one is within that margin. Signs are counted likewise. A percentage is null where the mean size is within the margin. Agreement between methods doesn't show that they're right.", "quantities": [{"quantity": "adsorption energy, in eV", "methods_and_checks": ["Plane-wave PAW DFT, with one adsorbate in a periodic slab's cell. A learned potential proposed the poses, r²SCAN+rVV10 relaxed the best, and the other functionals took its lowest structure, which they relaxed again on metals and left as it was elsewhere, so another form may be lower in them. Each value is for the lowest structure found in which the adsorbate stays whole, counted from the clean slab and the free adsorbate, and is negative for binding. A member that reacted in every start, or in effect in its lowest structure, is missing. Reactions weren't searched for and no barrier was calculated, so a member with no remark on a lower product may be only metastable too. Members can also differ in their cell, as each one's coverage shows, and unlike surfaces in their slab's thickness and in how fully they're ended."], "members": [{"member": "NH3", "note": "1.0 per nm²; no bond to the surface; its class is unchecked against measurements", "r²SCAN+rVV10": -0.14, "rev-vdW-DF2": -0.12, "RPBE-D3": -0.15, "HSE06-D3": -0.14, "ωB97M-V": -0.15}, {"member": "HNMe2", "note": "1.0 per nm²; no bond to the surface; its class is unchecked against measurements", "r²SCAN+rVV10": -0.3, "rev-vdW-DF2": -0.26, "RPBE-D3": -0.3, "HSE06-D3": -0.29, "ωB97M-V": -0.35}, {"member": "NMe3", "note": "1.0 per nm²; no bond to the surface; its class is unchecked against measurements", "r²SCAN+rVV10": -0.37, "rev-vdW-DF2": -0.33, "RPBE-D3": -0.34, "HSE06-D3": -0.36, "ωB97M-V": -0.44}], "agreement": {"margin": 0.05, "all methods": {"on_each_member's_sign": {"agree": 3, "disagree": 0}, "on_each_pair's_order": {"agree": 2, "disagree": 0, "too_close_to_tell": 1}}, "rev-vdW-DF2 against r²SCAN+rVV10": {"on_each_member's_sign": {"agree": 3, "disagree": 0}, "on_each_pair's_order": {"agree": 3, "disagree": 0}, "mean_difference": 0.0333, "mean_absolute_difference_as_percent_of_the_mean_size": 12.3, "mean_absolute_difference_in_changes_between_members_as_percent_of_their_mean_size": 8.7}, "RPBE-D3 against r²SCAN+rVV10": {"on_each_member's_sign": {"agree": 3, "disagree": 0}, "on_each_pair's_order": {"agree": 2, "disagree": 0, "too_close_to_tell": 1}, "mean_difference": 0.00667, "mean_absolute_difference_as_percent_of_the_mean_size": 4.9, "mean_absolute_difference_in_changes_between_members_as_percent_of_their_mean_size": 17.4}, "HSE06-D3 against r²SCAN+rVV10": {"on_each_member's_sign": {"agree": 3, "disagree": 0}, "on_each_pair's_order": {"agree": 3, "disagree": 0}, "mean_difference": 0.00667, "mean_absolute_difference_as_percent_of_the_mean_size": 2.5, "mean_absolute_difference_in_changes_between_members_as_percent_of_their_mean_size": 4.3}, "ωB97M-V against r²SCAN+rVV10": {"on_each_member's_sign": {"agree": 3, "disagree": 0}, "on_each_pair's_order": {"agree": 3, "disagree": 0}, "mean_difference": -0.0433, "mean_absolute_difference_as_percent_of_the_mean_size": 16.0, "mean_absolute_difference_in_changes_between_members_as_percent_of_their_mean_size": 26.1}}}]}